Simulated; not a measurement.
{"series": "Clusters of 4 atoms on Al(111)", "what_changes": "the metal", "about": "These values are gathered from the members' own records, and the series may have further members that aren't given here. A pair of members is compared in the methods that have both. The methods disagree on it if two put it in opposite orders, each by more than any stated margin, and it's otherwise too close to tell if one is within that margin. Signs are counted likewise. A percentage is null where the mean size is within the margin. Agreement between methods doesn't show that they're right.", "quantities": [{"quantity": "heaped less flat, for the whole cluster (positive if flat is lower), in eV", "methods_and_checks": ["Slab DFT in our DFT code, on the lowest flat and heaped clusters that a search with learned potentials and DFT found. Each semilocal method relaxed those, and any hybrid's or VASP's values are single points. A positive binding is a gain. One that breaks or much stretches a bond of the slab counts as reacted, and is used only where no other was found, or where most clusters react. A cluster is heaped if an atom sits on top of others, or stands over 1.2 Å above one and clearly further from the slab, so an upright one counts. Any other is called flat, and can be tilted, puckered or even three-dimensional. Either may be a saddle. This method missed our own marks against measurements. In r²SCAN+rVV10, dimers' binding on metals had a median error of 47% (0.09 eV; always guessing the measured median gives 34%), too strong in 6 of 14, with the right sign in 10 of 11 changes over 0.1 eV. Lone atoms' binding, nearly all on metals, had a median error of 26% (0.53 eV; always guessing the measured median gives 15%), too strong in 21 of 26, with the right sign in 48 of 62 changes over 0.1 eV. Whether the flat cluster of six is the lower gave the observed wetting in 50 of 59 pairs, and wrongly said 'wets' in 9 and 'does not wet' in 0, while guessing that metals alone are wetted gets 50. No nitride, silica or passivated face was among these. The search can miss a form's lowest cluster, and the slab, its mesh or a sheet's cell can be too small. A search of twice the effort from another seed, on 25 random pairs whose surface mostly stays intact, ended over 0.1 eV lower for 8 of 129 structures and as much higher for 1 (by at most 1.2 eV, or 11% of that one's binding against free atoms). It found 6 forms that the first hadn't, and missed 3. With a denser mesh (and a metal one layer thicker) or a wider sheet, the binding per atom of 12 clusters of four against free atoms moved by at most 0.09 eV (2%). Heaped less flat moved by at most 0.11 eV (10% of its mean size), but for one case whose new search missed the lowest heap, by 2.0 eV."], "members": [{"member": "Ag", "r²SCAN+rVV10": 0.56, "RPBE": 0.38, "PBEsol": 0.65}, {"member": "Al", "r²SCAN+rVV10": 0.51, "RPBE": 0.38, "PBEsol": 0.54}, {"member": "Au", "note": "Its own record lists doubts.", "r²SCAN+rVV10": 0.72, "RPBE": 0.55, "PBEsol": 0.83}, {"member": "Bi", "r²SCAN+rVV10": 0.67, "RPBE": 0.54, "PBEsol": 0.66, "r²SCAN+rVV10 in VASP": 0.68}, {"member": "Co", "note": "A reacted structure lies 2.8 eV lower in r²SCAN+rVV10. Its own record lists doubts.", "r²SCAN+rVV10": 0.81, "RPBE": 0.47}, {"member": "Cu", "r²SCAN+rVV10": 0.85, "RPBE": 0.65, "PBEsol": 0.88}, {"member": "In", "note": "Its own record lists doubts.", "r²SCAN+rVV10": 0.52, "RPBE": 0.41, "PBEsol": 0.53}, {"member": "Mg", "note": "Its own record lists doubts.", "r²SCAN+rVV10": 0.85, "RPBE": 0.63, "PBEsol": 0.82}, {"member": "Mn", "note": "Its own record lists doubts.", "r²SCAN+rVV10": 0.88, "RPBE": 0.58, "PBEsol": 0.39}, {"member": "Nb", "note": "A reacted structure lies 2.3 eV lower in r²SCAN+rVV10. Its own record lists doubts.", "r²SCAN+rVV10": 0.88, "RPBE": 0.78, "PBEsol": 0.93, "r²SCAN+rVV10 in VASP": 0.89}, {"member": "Ni", "note": "A reacted structure lies 2.8 eV lower in r²SCAN+rVV10. Its own record lists doubts.", "r²SCAN+rVV10": 1.01, "RPBE": 0.98}, {"member": "Pd", "note": "A reacted structure lies 0.7 eV lower in r²SCAN+rVV10. Its own record lists doubts.", "r²SCAN+rVV10": 1.81, "RPBE": 1.63, "PBEsol": 1.81}, {"member": "Pt", "note": "A reacted structure lies 2.0 eV lower in r²SCAN+rVV10. Its own record lists doubts.", "r²SCAN+rVV10": 1.89}, {"member": "Sb", "r²SCAN+rVV10": 0.58, "RPBE": 0.57, "PBEsol": 0.63}, {"member": "Ta", "note": "A reacted structure lies 0.4 eV lower in r²SCAN+rVV10. Its own record lists doubts.", "r²SCAN+rVV10": 0.9, "RPBE": 0.74, "PBEsol": 0.95, "r²SCAN+rVV10 in VASP": 0.91}, {"member": "Ti", "r²SCAN+rVV10": 0.99, "RPBE": 0.83, "PBEsol": 0.99}, {"member": "W", "note": "A reacted structure lies 4.4 eV lower in r²SCAN+rVV10. Its own record lists doubts.", "r²SCAN+rVV10": 1.04, "RPBE": 0.68, "PBEsol": 0.87}], "agreement": {"margin": 0.05, "RPBE against r²SCAN+rVV10": {"on_each_member's_sign": {"agree": 16, "disagree": 0}, "on_each_pair's_order": {"agree": 87, "disagree": 5, "too_close_to_tell": 28}, "mean_difference": -0.174, "mean_absolute_difference_as_percent_of_the_mean_size": 20.5, "mean_absolute_difference_in_changes_between_members_as_percent_of_their_mean_size": 35.4}, "PBEsol against r²SCAN+rVV10": {"on_each_member's_sign": {"agree": 14, "disagree": 0}, "on_each_pair's_order": {"agree": 59, "disagree": 8, "too_close_to_tell": 24}, "mean_difference": -0.02, "mean_absolute_difference_as_percent_of_the_mean_size": 9.5, "mean_absolute_difference_in_changes_between_members_as_percent_of_their_mean_size": 40.2}, "r²SCAN+rVV10 in VASP against r²SCAN+rVV10": {"on_each_member's_sign": {"agree": 3, "disagree": 0}, "on_each_pair's_order": {"agree": 2, "disagree": 0, "too_close_to_tell": 1}, "mean_difference": 0.01, "mean_absolute_difference_as_percent_of_the_mean_size": 1.2, "mean_absolute_difference_in_changes_between_members_as_percent_of_their_mean_size": 0.0}}}, {"quantity": "binding per atom, against lone adatoms, in eV", "methods_and_checks": ["Slab DFT in our DFT code, on the lowest flat and heaped clusters that a search with learned potentials and DFT found. Each semilocal method relaxed those, and any hybrid's or VASP's values are single points. A positive binding is a gain. One that breaks or much stretches a bond of the slab counts as reacted, and is used only where no other was found, or where most clusters react. A cluster is heaped if an atom sits on top of others, or stands over 1.2 Å above one and clearly further from the slab, so an upright one counts. Any other is called flat, and can be tilted, puckered or even three-dimensional. Either may be a saddle. This method missed our own marks against measurements. In r²SCAN+rVV10, dimers' binding on metals had a median error of 47% (0.09 eV; always guessing the measured median gives 34%), too strong in 6 of 14, with the right sign in 10 of 11 changes over 0.1 eV. Lone atoms' binding, nearly all on metals, had a median error of 26% (0.53 eV; always guessing the measured median gives 15%), too strong in 21 of 26, with the right sign in 48 of 62 changes over 0.1 eV. Whether the flat cluster of six is the lower gave the observed wetting in 50 of 59 pairs, and wrongly said 'wets' in 9 and 'does not wet' in 0, while guessing that metals alone are wetted gets 50. No nitride, silica or passivated face was among these. The search can miss a form's lowest cluster, and the slab, its mesh or a sheet's cell can be too small. A search of twice the effort from another seed, on 25 random pairs whose surface mostly stays intact, ended over 0.1 eV lower for 8 of 129 structures and as much higher for 1 (by at most 1.2 eV, or 11% of that one's binding against free atoms). It found 6 forms that the first hadn't, and missed 3. With a denser mesh (and a metal one layer thicker) or a wider sheet, the binding per atom of 12 clusters of four against free atoms moved by at most 0.09 eV (2%). Heaped less flat moved by at most 0.11 eV (10% of its mean size), but for one case whose new search missed the lowest heap, by 2.0 eV."], "members": [{"member": "Ag", "r²SCAN+rVV10": 0.31, "RPBE": 0.16, "PBEsol": 0.29}, {"member": "Al", "r²SCAN+rVV10": 0.43, "RPBE": 0.37, "PBEsol": 0.42}, {"member": "Au", "note": "Its own record lists doubts.", "r²SCAN+rVV10": 0.15, "RPBE": 0.01, "PBEsol": 0.15}, {"member": "Bi", "r²SCAN+rVV10": -0.12, "RPBE": -0.17, "PBEsol": -0.1}, {"member": "Co", "note": "A reacted structure lies 2.8 eV lower in r²SCAN+rVV10. Its own record lists doubts.", "r²SCAN+rVV10": 0.68, "RPBE": 0.44}, {"member": "Cu", "r²SCAN+rVV10": 0.49, "RPBE": 0.33, "PBEsol": 0.46}, {"member": "In", "note": "Its own record lists doubts.", "r²SCAN+rVV10": 0.22, "RPBE": 0.11, "PBEsol": 0.21}, {"member": "Mg", "note": "Its own record lists doubts.", "r²SCAN+rVV10": 0.3, "RPBE": 0.27, "PBEsol": 0.28}, {"member": "Mn", "note": "Its own record lists doubts.", "r²SCAN+rVV10": 0.49, "RPBE": 0.51, "PBEsol": 0.68}, {"member": "Mo", "note": "A reacted structure lies 3.4 eV lower in r²SCAN+rVV10. Its own record lists doubts.", "r²SCAN+rVV10": 1.35, "RPBE": 1.31, "PBEsol": 1.51}, {"member": "Nb", "note": "A reacted structure lies 2.3 eV lower in r²SCAN+rVV10. Its own record lists doubts.", "r²SCAN+rVV10": 1.45, "RPBE": 1.4, "PBEsol": 1.58}, {"member": "Ni", "note": "A reacted structure lies 2.8 eV lower in r²SCAN+rVV10. Its own record lists doubts.", "r²SCAN+rVV10": 0.42, "RPBE": 0.27}, {"member": "Pd", "note": "A reacted structure lies 0.7 eV lower in r²SCAN+rVV10. Its own record lists doubts.", "r²SCAN+rVV10": 0.19, "RPBE": 0.08, "PBEsol": 0.2}, {"member": "Pt", "note": "A reacted structure lies 2.0 eV lower in r²SCAN+rVV10. Its own record lists doubts.", "r²SCAN+rVV10": 0.11}, {"member": "Re", "note": "Its own record lists doubts.", "r²SCAN+rVV10": 2.72, "RPBE": 2.34, "PBEsol": 2.63}, {"member": "Sb", "r²SCAN+rVV10": -0.22, "RPBE": -0.23, "PBEsol": -0.16}, {"member": "Ta", "note": "A reacted structure lies 0.4 eV lower in r²SCAN+rVV10. Its own record lists doubts.", "r²SCAN+rVV10": 1.88, "RPBE": 1.68, "PBEsol": 1.85}, {"member": "Ti", "r²SCAN+rVV10": 0.86, "RPBE": 0.93, "PBEsol": 1.07}, {"member": "W", "note": "A reacted structure lies 4.4 eV lower in r²SCAN+rVV10. Its own record lists doubts.", "r²SCAN+rVV10": 1.98, "RPBE": 1.76, "PBEsol": 1.94}, {"member": "Zn", "r²SCAN+rVV10": 0.36, "RPBE": 0.19, "PBEsol": 0.33}], "agreement": {"margin": 0.04, "RPBE against r²SCAN+rVV10": {"on_each_member's_sign": {"agree": 18, "disagree": 0, "too_close_to_tell": 1}, "on_each_pair's_order": {"agree": 161, "disagree": 2, "too_close_to_tell": 8}, "mean_difference": -0.115, "mean_absolute_difference_as_percent_of_the_mean_size": 16.1, "mean_absolute_difference_in_changes_between_members_as_percent_of_their_mean_size": 14.1}, "PBEsol against r²SCAN+rVV10": {"on_each_member's_sign": {"agree": 17, "disagree": 0}, "on_each_pair's_order": {"agree": 130, "disagree": 0, "too_close_to_tell": 6}, "mean_difference": 0.0294, "mean_absolute_difference_as_percent_of_the_mean_size": 7.8, "mean_absolute_difference_in_changes_between_members_as_percent_of_their_mean_size": 10.6}}}, {"quantity": "energy per atom over the bulk metal, in eV", "methods_and_checks": ["Slab DFT in our DFT code, on the lowest flat and heaped clusters that a search with learned potentials and DFT found. Each semilocal method relaxed those, and any hybrid's or VASP's values are single points. A positive binding is a gain. One that breaks or much stretches a bond of the slab counts as reacted, and is used only where no other was found, or where most clusters react. A cluster is heaped if an atom sits on top of others, or stands over 1.2 Å above one and clearly further from the slab, so an upright one counts. Any other is called flat, and can be tilted, puckered or even three-dimensional. Either may be a saddle. This method missed our own marks against measurements. In r²SCAN+rVV10, dimers' binding on metals had a median error of 47% (0.09 eV; always guessing the measured median gives 34%), too strong in 6 of 14, with the right sign in 10 of 11 changes over 0.1 eV. Lone atoms' binding, nearly all on metals, had a median error of 26% (0.53 eV; always guessing the measured median gives 15%), too strong in 21 of 26, with the right sign in 48 of 62 changes over 0.1 eV. Whether the flat cluster of six is the lower gave the observed wetting in 50 of 59 pairs, and wrongly said 'wets' in 9 and 'does not wet' in 0, while guessing that metals alone are wetted gets 50. No nitride, silica or passivated face was among these. The search can miss a form's lowest cluster, and the slab, its mesh or a sheet's cell can be too small. A search of twice the effort from another seed, on 25 random pairs whose surface mostly stays intact, ended over 0.1 eV lower for 8 of 129 structures and as much higher for 1 (by at most 1.2 eV, or 11% of that one's binding against free atoms). It found 6 forms that the first hadn't, and missed 3. With a denser mesh (and a metal one layer thicker) or a wider sheet, the binding per atom of 12 clusters of four against free atoms moved by at most 0.09 eV (2%). Heaped less flat moved by at most 0.11 eV (10% of its mean size), but for one case whose new search missed the lowest heap, by 2.0 eV."], "members": [{"member": "Ag", "r²SCAN+rVV10": 0.47, "RPBE": 0.1, "PBEsol": 0.29}, {"member": "Al", "r²SCAN+rVV10": 0.44, "RPBE": 0.34, "PBEsol": 0.42}, {"member": "Au", "note": "Its own record lists doubts.", "r²SCAN+rVV10": -0.03, "RPBE": -0.43, "PBEsol": -0.19}, {"member": "Co", "note": "A reacted structure lies 2.8 eV lower in r²SCAN+rVV10. Its own record lists doubts.", "r²SCAN+rVV10": 1.05, "RPBE": 0.79}, {"member": "Cu", "r²SCAN+rVV10": 0.57, "RPBE": 0.26, "PBEsol": 0.46}, {"member": "Mg", "note": "Its own record lists doubts.", "r²SCAN+rVV10": 0.28, "RPBE": 0.25, "PBEsol": 0.23}, {"member": "Mo", "note": "A reacted structure lies 3.4 eV lower in r²SCAN+rVV10. Its own record lists doubts.", "r²SCAN+rVV10": 2.05, "RPBE": 1.69, "PBEsol": 1.96}, {"member": "Nb", "note": "A reacted structure lies 2.3 eV lower in r²SCAN+rVV10. Its own record lists doubts.", "r²SCAN+rVV10": 1.65, "RPBE": 1.39, "PBEsol": 1.6}, {"member": "Ni", "note": "A reacted structure lies 2.8 eV lower in r²SCAN+rVV10. Its own record lists doubts.", "r²SCAN+rVV10": 0.57, "RPBE": 0.21}, {"member": "Pd", "note": "A reacted structure lies 0.7 eV lower in r²SCAN+rVV10. Its own record lists doubts.", "r²SCAN+rVV10": -0.34, "RPBE": -0.69, "PBEsol": -0.43}, {"member": "Pt", "note": "A reacted structure lies 2.0 eV lower in r²SCAN+rVV10. Its own record lists doubts.", "r²SCAN+rVV10": -0.42}, {"member": "Re", "note": "Its own record lists doubts.", "r²SCAN+rVV10": 1.12, "RPBE": 0.86, "PBEsol": 1.07}, {"member": "Ta", "note": "A reacted structure lies 0.4 eV lower in r²SCAN+rVV10. Its own record lists doubts.", "r²SCAN+rVV10": 2.12, "RPBE": 1.78, "PBEsol": 1.99}, {"member": "Ti", "r²SCAN+rVV10": 1.06, "RPBE": 0.91, "PBEsol": 1.05}, {"member": "W", "note": "A reacted structure lies 4.4 eV lower in r²SCAN+rVV10. Its own record lists doubts.", "r²SCAN+rVV10": 2.72, "RPBE": 2.28, "PBEsol": 2.54}, {"member": "Zn", "r²SCAN+rVV10": 0.37, "RPBE": 0.13, "PBEsol": 0.3}], "agreement": {"margin": 0.04, "RPBE against r²SCAN+rVV10": {"on_each_member's_sign": {"agree": 14, "disagree": 0, "too_close_to_tell": 1}, "on_each_pair's_order": {"agree": 94, "disagree": 5, "too_close_to_tell": 6}, "mean_difference": -0.282, "mean_absolute_difference_as_percent_of_the_mean_size": 28.5, "mean_absolute_difference_in_changes_between_members_as_percent_of_their_mean_size": 13.1}, "PBEsol against r²SCAN+rVV10": {"on_each_member's_sign": {"agree": 12, "disagree": 0, "too_close_to_tell": 1}, "on_each_pair's_order": {"agree": 73, "disagree": 0, "too_close_to_tell": 5}, "mean_difference": -0.0915, "mean_absolute_difference_as_percent_of_the_mean_size": 9.0, "mean_absolute_difference_in_changes_between_members_as_percent_of_their_mean_size": 6.3}}}]}